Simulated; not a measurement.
{"material": "R-3c FeBO₃(0001) on Pnma Sr₂Si(010)", "family": "junctions of semiconductors and insulators", "design": {"substrate": "Sr2Si", "film": "FeBO3", "fit": 1}, "method": "One abrupt interface between two stoichiometric slabs in vacuum, at 0 K, with the film strained to the substrate. Indices are on the axes of each space group's standard setting. Each crystal was relaxed beforehand in r²SCAN+rVV10 in VASP. The learned potential PET-MAD ranked its faces and endings, and with D3 chose the arrangement, and but for magnetic metals and some other magnets set the film's thinning and inner displacements and each slab's far face, which DFT holds as they are. r²SCAN+rVV10 in our DFT code (PAW, 480 eV, dipole correction) relaxed up to 6 Å on each side of the interface, and the same atoms of each slab alone, for up to three pairs of endings. The values are those of the pair with the highest work of separation less the cost of its two cuts, which is the potential's less what the bare slabs gain in DFT. Band edges are those of the unstrained bulk crystals in HSE06, plus any spin–orbit shift from r²SCAN in VASP, lined up by the atoms' potentials in each slab's middle, and followed to the interface along any field there.", "check_against_measurements": {"summary": "The valence offsets were compared with published measurements on 103 pairs, whatever face was measured, and the conduction offsets on 40, many of them derived from measured gaps. They were 0.91 and 0.93 eV off (root mean square). Half of the valence offsets were within 0.38 eV, but 19 missed by over 1 eV, and the worst by 3.9 eV. Sorted afterwards, those with a face that is said to be made neutral by a partly filled plane, or with a warning of a field, did no better than predicting no change, and those with a gap of over 6 eV were about 1.2 eV off. The work and the dipole are unchecked. About a fifth of the library was added after this comparison: most of its magnets, ordered alloys and semimetals, every crystal of over 24 atoms, and those with Pr, Nd or a noble gas.", "properties": {"valence offset": {"bar": "missed, with a mean error in a change of 0.92 eV, against a bar of 0.35 and 1.76 for predicting no change", "least_change_taken_as_resolved": "0.95 eV"}, "conduction offset": {"bar": "missed, with a mean error in a change of 0.70 eV, against a bar of 0.35 and 1.42 for predicting no change", "least_change_taken_as_resolved": "0.95 eV"}}}, "known_limit": "Our DFT code often warns that a k-mesh, which is shifted off Γ, lacks the crystal's symmetry. For 107 bulk crystals with that warning, the HSE06 gaps were within 0.1 eV of VASP's. Its effect on the slabs is untested.", "warnings": ["HSE06 can miss a magnet's gap by over 1 eV. It makes those of iron(III)'s and chromium(III)'s oxides too wide, and those of manganese(II)'s compounds too narrow.", "Nothing tests how far the two crystals would react in time, or whether this interface could be grown. Other faces, endings or oxygen contents can give very different values."], "caution": "Some of these results are doubtful; see the notes after them.", "substrate": {"formula": "Sr2Si", "space_group": "Pnma", "lattice_lengths_A": [8.091, 5.12, 9.56], "face": "(010)", "cells_in_the_ending": 1, "outer_planes_before_relaxing": "Sr₄Si₂, Sr₄Si₂ at 2.6 Å", "on_the_relaxed_bare_face": "each element's outermost atom lies at a depth of 0.0 Å for Sr and 0.7 Å for Si", "hse06_gap_eV": 0.79, "r2scan_rvv10_gap_without_spin_orbit_coupling_eV": 0.59, "spin_orbit_coupling_included": true, "bare_ionisation_energy_eV": 3.14, "bare_electron_affinity_eV": 2.35}, "film": {"formula": "FeBO3", "space_group": "R-3c", "lattice_lengths_A": [4.614, 4.614, 14.378], "face": "(0001)", "cells_in_the_ending": 2, "outer_planes_before_relaxing": "BO₃, Fe₂ at 1.2 Å, B₂O₆ at 2.4 Å", "on_the_relaxed_bare_face": "each element's outermost atom lies at a depth of 0.0 Å for B, 0.0 Å for O and 1.1 Å for Fe", "space_group_note": "The group is that without the spins. The cell was relaxed in a magnetic order of lower symmetry.", "note": "The lattice lengths are the unstrained crystal's, and the bare levels the strained film's.", "hse06_gap_eV": 3.73, "r2scan_rvv10_gap_without_spin_orbit_coupling_eV": 1.78, "spin_orbit_coupling_included": false, "bare_ionisation_energy_eV": 9.06, "bare_electron_affinity_eV": 5.33}, "fit": "4 cells of FeBO₃(0001) on 1 of Sr₂Si(010), with [1-100] along [100], in 77.3 Å² and 214 atoms; the film is strained by +3.6% and +1.2% in the plane and −1.2% along its normal", "values": {"valence_offset_eV": -2.39, "conduction_offset_eV": 0.55, "work_of_separation_J_per_m2": 2.33, "shortest_distance_across_A": 1.73, "interface_dipole_eV": 3.53, "alignment": "straddling (type I), with the lower conduction edge in Sr₂Si and the higher valence edge in Sr₂Si"}, "standard_errors": {}, "definitions": {"valence_offset_eV": "The film's valence edge less the substrate's.", "conduction_offset_eV": "The film's conduction edge less the substrate's.", "work_of_separation_J_per_m2": "The energy to part the interface into two relaxed slabs, with the film still strained.", "shortest_distance_across_A": "The shortest distance between an atom of the substrate and one of the film.", "interface_dipole_eV": "How far joining raises the film's levels against the substrate's, from where a common vacuum level puts them."}, "search": ["the learned potential PET-MAD, with D3's dispersion, relaxed 32 placings, and has a work of separation of 2.23 J/m² for this one", "Sr₂Si ends, before relaxing and in one cell of its face, in Sr₄Si₂, Sr₄Si₂ at 2.6 Å", "FeBO₃(0001) is made neutral by a partly filled outer plane, and ends, before relaxing and in 2 cells of its face, in BO₃, Fe₂ at 1.2 Å, B₂O₆ at 2.4 Å", "the potential has no spin, and was given Ga in place of Fe"], "other_endings": [], "bonding": "shortest distance across 1.73 Å (O–Si, the film's atom first); contacts within 1.17 times their covalent radii and 0.7 Å of both atoms' shortest: O–Si 2.6 per nm² at 1.73–1.81 Å, O–Sr 12.9 per nm² at 2.36–2.78 Å, B–Sr 6.5 per nm² at 2.80–3.03 Å", "magnetism": ["bulk FeBO₃ is antiferromagnetic, with 4.1 µB on Fe, which came lowest from 6 collinear starts in VASP's r²SCAN before it was relaxed, by 56 meV for each magnetic atom; longer and non-collinear orders weren't tried, and the real crystal's may differ", "in our DFT code's spheres, which differ from VASP's, its magnetic atoms nearest the interface have 3.2 to 3.6 µB on Fe, against 3.6 µB on Fe at the bare face; inside the slab they have 3.9 µB on Fe", "FeBO₃'s cells are counted as magnetic ones, and its slab's moments needn't cancel", "with spins started as in the bulk, the joined cell has 1.0 µB, and its parts 0.0"], "moments_of_the_structures_atoms_bohr_magnetons": [-0.0, -0.0, -0.0, -0.0, -0.0, -0.0, -0.0, -0.0, -0.0, -0.0, -0.0, -0.0, -0.0, -0.0, -0.0, -0.0, -0.0, -0.0, -0.0, -0.0, -0.0, -0.0, -0.0, -0.0, -0.0, -0.0, -0.0, -0.0, -0.0, -0.0, -0.0, -0.0, -0.0, -0.0, -0.0, -0.0, -0.0, -0.0, -0.0, -0.0, -0.01, -0.0, -0.01, -0.0, -0.0, -0.02, -0.02, -0.02, -0.0, -0.0, 0.0, -0.01, -0.03, -0.01, 0.01, 0.23, 0.19, 0.19, 3.56, 3.6, -0.0, 0.03, 0.02, 0.04, 0.0, -0.09, 0.01, -0.03, -3.87, -3.86, -0.0, 0.02, 0.01, 0.0, 0.0, -0.02, 0.0, 0.0, 3.92, 3.91, 0.0, -0.01, 0.0, -0.0, -0.0, -0.01, 0.01, -0.0, -3.93, -3.93, 0.0, -0.01, 0.01, 0.0, 0.0, -0.01, 0.01, 0.0, 3.93, 3.93, -0.0, -0.01, 0.01, -0.0, 0.0, -0.01, 0.01, 0.0, -3.92, -3.9, 0.0, 0.0, 0.01, 0.0, 0.0, -0.01, -0.01, -0.01, 3.82, 3.65, -0.0, -0.02, 0.0, -0.03, -0.0, -0.07, -0.04, -0.02, -3.36, -3.45, -0.03, -0.03, -0.0, -0.04, 0.01, 0.23, 0.19, 0.19, 3.56, 3.6, -0.0, 0.03, 0.02, 0.04, 0.0, -0.09, 0.01, -0.03, -3.87, -3.86, -0.0, 0.02, 0.01, 0.0, 0.0, -0.02, 0.0, 0.0, 3.92, 3.91, 0.0, -0.01, 0.0, -0.0, -0.0, -0.01, 0.01, -0.0, -3.93, -3.93, 0.0, -0.01, 0.01, 0.0, 0.0, -0.01, 0.01, 0.0, 3.93, 3.93, -0.0, -0.01, 0.01, 0.0, 0.0, -0.01, 0.01, -0.0, -3.93, -3.91, 0.0, -0.01, -0.0, -0.01, -0.0, -0.01, -0.01, -0.01, 3.73, 3.7, -0.0, -0.03, -0.0, -0.04, -0.0, -0.05, -0.04, -0.02, -3.55, -3.23, -0.01, -0.05, -0.0, -0.02], "structure": {"cell_A": [[8.091, 0.0, 0.0], [0.0, 9.56, 0.0], [0.0, 0.0, 56.0]], "symbols": "Sr Sr Sr Sr Si Si Sr Sr Sr Sr Si Si Sr Sr Sr Sr Si Si Sr Sr Sr Sr Si Si Sr Sr Sr Sr Si Si Sr Sr Sr Sr Si Si Sr Sr Sr Sr Si Si Sr Sr Sr Sr Si Si Sr Sr Sr Sr Si Si B O O O Fe Fe B O O O B O O O Fe Fe B O O O B O O O Fe Fe B O O O B O O O Fe Fe B O O O B O O O Fe Fe B O O O B O O O Fe Fe B O O O B O O O Fe Fe B O O O B O O O Fe Fe O O B O B O O O Fe Fe B O O O B O O O Fe Fe B O O O B O O O Fe Fe B O O O B O O O Fe Fe B O O O B O O O Fe Fe B O O O B O O O Fe Fe B O O O B O O O Fe Fe B O O O B O O O Fe Fe O O B O", "substrate_atoms": 54, "positions_from_the_learned_potential_A": [[3.79, 6.46, 8.14], [7.84, 7.87, 8.14], [3.05, 1.13, 7.42], [7.1, 3.64, 7.42], [2.04, 3.92, 8.02], [6.08, 0.85, 8.02], [4.25, 3.1, 10.33], [0.2, 1.67, 10.33], [5.21, 8.85, 10.46], [1.17, 5.48, 10.46], [6.1, 5.74, 10.26], [2.06, 8.59, 10.27], [3.89, 6.46, 12.97], [7.94, 7.88, 12.97], [2.82, 0.74, 12.97], [6.86, 4.04, 12.97], [1.99, 3.8, 12.97], [6.04, 0.98, 12.97], [4.2, 3.1, 15.53], [0.15, 1.68, 15.53], [5.27, 8.82, 15.53], [1.23, 5.52, 15.53], [6.1, 5.76, 15.53], [2.05, 8.58, 15.53], [3.89, 6.46, 18.09], [7.94, 7.88, 18.09], [2.82, 0.74, 18.09], [6.86, 4.04, 18.09], [1.99, 3.8, 18.09], [6.04, 0.98, 18.09], [4.2, 3.1, 20.65], [0.15, 1.68, 20.65], [5.27, 8.82, 20.65], [1.23, 5.52, 20.65], [6.1, 5.76, 20.65], [2.05, 8.58, 20.65], [3.89, 6.46, 23.21], [7.94, 7.88, 23.21], [2.82, 0.74, 23.21], [6.86, 4.04, 23.21], [1.99, 3.8, 23.21], [6.04, 0.98, 23.21], [4.3, 3.0, 25.59], [0.16, 1.61, 25.79], [5.23, 8.78, 25.64], [1.15, 5.56, 25.8], [6.06, 5.68, 25.81], [2.03, 8.62, 25.83], [3.94, 6.82, 28.09], [8.0, 7.98, 28.42], [2.97, 1.21, 28.84], [6.79, 4.03, 28.54], [1.54, 4.44, 28.84], [6.08, 1.03, 27.94], [5.29, 1.85, 48.54], [6.62, 2.34, 48.54], [4.2, 2.67, 48.58], [5.11, 5.29, 48.47], [7.67, 2.1, 47.13], [4.1, 4.14, 47.54], [2.48, 2.13, 46.43], [7.77, 3.84, 46.32], [1.25, 6.2, 46.54], [6.46, 5.82, 46.1], [6.52, 4.45, 46.19], [3.61, 6.2, 46.18], [5.39, 3.67, 46.17], [2.46, 3.54, 46.51], [1.2, 4.47, 45.19], [5.08, 2.03, 45.06], [3.81, 4.44, 43.95], [6.69, 2.76, 43.96], [5.0, 5.14, 43.92], [7.91, 5.44, 43.98], [7.89, 2.06, 43.97], [2.61, 5.14, 44.0], [1.01, 2.75, 44.04], [3.79, 3.05, 43.96], [6.52, 4.45, 42.83], [2.48, 2.06, 42.83], [1.13, 4.46, 41.64], [6.38, 6.16, 41.64], [8.01, 3.76, 41.66], [5.18, 3.47, 41.65], [5.18, 2.07, 41.64], [2.34, 3.77, 41.64], [3.97, 6.15, 41.66], [1.13, 5.86, 41.65], [7.87, 2.06, 40.46], [3.83, 4.45, 40.46], [2.48, 2.05, 39.28], [5.32, 5.14, 39.29], [3.69, 2.75, 39.27], [6.52, 3.05, 39.28], [6.53, 4.44, 39.28], [1.27, 2.75, 39.29], [7.73, 5.14, 39.27], [2.47, 5.44, 39.28], [5.18, 2.06, 38.1], [1.13, 4.45, 38.1], [7.87, 2.07, 36.91], [5.04, 3.77, 36.9], [6.66, 6.15, 36.92], [3.83, 5.86, 36.91], [3.83, 4.46, 36.91], [0.99, 6.16, 36.9], [2.62, 3.76, 36.92], [7.88, 3.47, 36.91], [6.52, 4.45, 35.73], [2.48, 2.06, 35.73], [1.13, 4.45, 34.57], [3.97, 2.74, 34.53], [2.32, 5.17, 34.52], [5.18, 5.44, 34.54], [5.17, 2.04, 34.57], [8.02, 5.15, 34.53], [6.37, 2.75, 34.54], [1.14, 3.06, 34.55], [3.83, 4.45, 33.51], [7.89, 2.05, 33.51], [6.54, 4.47, 32.29], [3.68, 6.15, 32.11], [5.33, 3.81, 32.32], [2.54, 3.52, 32.2], [2.44, 2.13, 32.2], [7.68, 3.71, 32.18], [1.28, 6.21, 32.17], [6.63, 5.86, 32.27], [5.18, 2.07, 31.35], [1.1, 4.49, 31.27], [3.1, 4.98, 29.39], [4.48, 3.08, 29.88], [4.28, 4.44, 29.85], [5.3, 5.34, 29.98], [5.29, 6.63, 48.54], [6.62, 7.12, 48.54], [4.2, 7.45, 48.58], [5.11, 0.51, 48.47], [7.67, 6.88, 47.13], [4.1, 8.92, 47.54], [2.48, 6.91, 46.43], [7.77, 8.62, 46.32], [1.25, 1.42, 46.54], [6.46, 1.04, 46.1], [6.52, 9.23, 46.19], [3.61, 1.42, 46.18], [5.39, 8.45, 46.17], [2.46, 8.32, 46.51], [1.2, 9.25, 45.19], [5.08, 6.81, 45.06], [3.81, 9.22, 43.95], [6.69, 7.54, 43.96], [5.0, 0.36, 43.92], [7.91, 0.66, 43.98], [7.89, 6.84, 43.97], [2.61, 0.36, 44.0], [1.01, 7.53, 44.04], [3.79, 7.83, 43.96], [6.52, 9.23, 42.83], [2.48, 6.84, 42.83], [1.13, 9.24, 41.64], [6.38, 1.38, 41.64], [8.01, 8.54, 41.66], [5.18, 8.25, 41.65], [5.18, 6.85, 41.64], [2.34, 8.55, 41.64], [3.97, 1.37, 41.66], [1.13, 1.08, 41.65], [7.87, 6.84, 40.46], [3.83, 9.23, 40.46], [2.48, 6.83, 39.28], [5.32, 0.36, 39.29], [3.69, 7.53, 39.27], [6.52, 7.83, 39.28], [6.53, 9.22, 39.28], [1.27, 7.53, 39.29], [7.73, 0.36, 39.27], [2.47, 0.66, 39.28], [5.18, 6.84, 38.1], [1.13, 9.23, 38.1], [7.87, 6.85, 36.91], [5.04, 8.55, 36.9], [6.66, 1.37, 36.92], [3.83, 1.08, 36.91], [3.83, 9.24, 36.91], [0.99, 1.38, 36.9], [2.62, 8.54, 36.92], [7.88, 8.25, 36.91], [6.52, 9.23, 35.73], [2.48, 6.84, 35.73], [1.13, 9.23, 34.57], [3.97, 7.51, 34.56], [2.32, 0.38, 34.52], [5.17, 0.65, 34.52], [5.18, 6.83, 34.6], [8.02, 0.37, 34.56], [6.37, 7.54, 34.56], [1.14, 7.84, 34.55], [3.8, 9.18, 33.49], [7.9, 6.87, 33.5], [6.5, 9.25, 32.28], [3.59, 1.35, 32.05], [5.27, 8.6, 32.27], [2.52, 8.26, 32.27], [2.5, 6.89, 32.19], [7.66, 8.5, 32.29], [1.23, 1.5, 32.25], [6.57, 1.09, 32.21], [5.3, 6.82, 31.31], [1.09, 9.26, 31.16], [3.78, 8.66, 29.57], [5.99, 7.89, 29.86], [5.09, 8.94, 29.69], [5.53, 0.74, 29.7]], "relaxed_positions_A": [[3.79, 6.46, 8.14], [7.84, 7.87, 8.14], [3.05, 1.13, 7.42], [7.1, 3.64, 7.42], [2.04, 3.92, 8.02], [6.08, 0.85, 8.02], [4.25, 3.1, 10.33], [0.2, 1.67, 10.33], [5.21, 8.85, 10.46], [1.17, 5.48, 10.46], [6.1, 5.74, 10.26], [2.06, 8.59, 10.27], [3.89, 6.46, 12.97], [7.94, 7.88, 12.97], [2.82, 0.74, 12.97], [6.86, 4.04, 12.97], [1.99, 3.8, 12.97], [6.04, 0.98, 12.97], [4.2, 3.1, 15.53], [0.15, 1.68, 15.53], [5.27, 8.82, 15.53], [1.23, 5.52, 15.53], [6.1, 5.76, 15.53], [2.05, 8.58, 15.53], [3.89, 6.46, 18.09], [7.94, 7.88, 18.09], [2.82, 0.74, 18.09], [6.86, 4.04, 18.09], [1.99, 3.8, 18.09], [6.04, 0.98, 18.09], [4.2, 3.1, 20.65], [0.15, 1.68, 20.65], [5.27, 8.82, 20.65], [1.23, 5.52, 20.65], [6.1, 5.76, 20.65], [2.05, 8.58, 20.65], [3.89, 6.46, 23.21], [7.94, 7.88, 23.21], [2.82, 0.74, 23.21], [6.86, 4.04, 23.21], [1.99, 3.8, 23.21], [6.04, 0.98, 23.21], [4.34, 3.0, 25.7], [0.16, 1.57, 25.81], [5.26, 8.77, 25.65], [1.13, 5.58, 25.81], [6.06, 5.67, 25.81], [2.05, 8.58, 25.76], [3.95, 6.85, 28.11], [7.98, 7.92, 28.62], [2.85, 1.46, 29.21], [6.79, 3.97, 28.73], [1.55, 4.61, 28.85], [6.26, 1.05, 27.96], [5.26, 1.96, 48.58], [6.59, 2.45, 48.58], [4.17, 2.78, 48.63], [5.09, 5.39, 48.52], [7.65, 2.21, 47.17], [4.07, 4.25, 47.58], [2.46, 2.23, 46.47], [7.74, 3.95, 46.36], [1.23, 6.3, 46.58], [6.44, 5.92, 46.14], [6.49, 4.55, 46.23], [3.59, 6.31, 46.22], [5.37, 3.77, 46.21], [2.44, 3.64, 46.56], [1.17, 4.58, 45.23], [5.05, 2.14, 45.1], [3.78, 4.54, 43.99], [6.67, 2.86, 44.01], [4.97, 5.25, 43.96], [7.88, 5.55, 44.02], [7.86, 2.16, 44.01], [2.58, 5.25, 44.04], [0.98, 2.86, 44.08], [3.77, 3.16, 44.0], [6.5, 4.56, 42.87], [2.45, 2.17, 42.87], [1.1, 4.57, 41.69], [6.36, 6.27, 41.68], [7.99, 3.87, 41.7], [5.15, 3.57, 41.69], [5.15, 2.18, 41.69], [2.31, 3.88, 41.68], [3.94, 6.26, 41.7], [1.11, 5.96, 41.69], [7.85, 2.17, 40.51], [3.8, 4.56, 40.51], [2.45, 2.16, 39.32], [5.29, 5.24, 39.33], [3.66, 2.86, 39.31], [6.49, 3.15, 39.32], [6.5, 4.55, 39.32], [1.25, 2.85, 39.33], [7.71, 5.25, 39.31], [2.45, 5.54, 39.32], [5.15, 2.17, 38.14], [1.1, 4.56, 38.14], [7.85, 2.18, 36.95], [5.01, 3.88, 36.95], [6.64, 6.26, 36.97], [3.8, 5.96, 36.96], [3.8, 4.57, 36.95], [0.96, 6.27, 36.95], [2.59, 3.87, 36.97], [7.85, 3.57, 36.96], [6.5, 4.56, 35.77], [2.45, 2.17, 35.77], [1.12, 4.54, 34.58], [3.95, 2.84, 34.55], [2.29, 5.28, 34.56], [5.19, 5.58, 34.61], [5.16, 2.18, 34.6], [8.0, 5.2, 34.55], [6.34, 2.9, 34.59], [1.14, 3.16, 34.55], [3.83, 4.59, 33.5], [7.84, 2.19, 33.47], [6.49, 4.59, 32.17], [3.69, 6.21, 32.18], [5.28, 3.96, 32.28], [2.57, 3.63, 32.13], [2.48, 2.26, 32.11], [7.57, 3.78, 31.87], [1.3, 6.33, 32.04], [6.64, 5.95, 32.21], [5.29, 2.23, 31.3], [1.11, 4.57, 31.28], [3.01, 5.19, 29.59], [4.44, 3.25, 29.72], [4.24, 4.58, 29.82], [5.28, 5.45, 29.84], [5.26, 6.74, 48.58], [6.59, 7.23, 48.58], [4.17, 7.55, 48.63], [5.09, 0.61, 48.52], [7.65, 6.99, 47.17], [4.07, 9.03, 47.58], [2.46, 7.01, 46.47], [7.74, 8.73, 46.36], [1.23, 1.52, 46.58], [6.44, 1.14, 46.14], [6.49, 9.33, 46.23], [3.59, 1.53, 46.22], [5.37, 8.55, 46.21], [2.44, 8.42, 46.56], [1.17, 9.36, 45.23], [5.05, 6.92, 45.1], [3.78, 9.32, 43.99], [6.67, 7.64, 44.01], [4.97, 0.47, 43.96], [7.88, 0.77, 44.02], [7.86, 6.94, 44.01], [2.58, 0.47, 44.04], [0.98, 7.64, 44.08], [3.77, 7.94, 44.0], [6.5, 9.34, 42.87], [2.45, 6.95, 42.87], [1.1, 9.35, 41.69], [6.36, 1.49, 41.68], [7.99, 8.65, 41.7], [5.15, 8.35, 41.69], [5.15, 6.96, 41.69], [2.31, 8.66, 41.68], [3.94, 1.48, 41.7], [1.11, 1.18, 41.69], [7.85, 6.95, 40.51], [3.8, 9.34, 40.51], [2.45, 6.94, 39.32], [5.29, 0.46, 39.33], [3.66, 7.64, 39.31], [6.49, 7.93, 39.32], [6.5, 9.33, 39.32], [1.25, 7.63, 39.33], [7.71, 0.47, 39.31], [2.45, 0.76, 39.32], [5.15, 6.95, 38.14], [1.1, 9.34, 38.14], [7.85, 6.96, 36.95], [5.01, 8.66, 36.95], [6.64, 1.48, 36.97], [3.8, 1.18, 36.96], [3.8, 9.35, 36.95], [0.96, 1.49, 36.95], [2.59, 8.65, 36.97], [7.85, 8.35, 36.96], [6.5, 9.34, 35.77], [2.45, 6.95, 35.77], [1.12, 9.33, 34.59], [3.96, 7.63, 34.61], [2.29, 0.5, 34.53], [5.19, 0.8, 34.58], [5.17, 6.96, 34.62], [8.0, 0.44, 34.56], [6.34, 7.68, 34.58], [1.14, 7.94, 34.56], [3.85, 9.32, 33.48], [7.87, 6.93, 33.47], [6.49, 9.34, 32.15], [3.54, 1.43, 31.9], [5.27, 8.75, 32.18], [2.6, 8.31, 32.18], [2.53, 6.93, 32.15], [7.61, 8.53, 32.0], [1.22, 1.69, 32.03], [6.63, 1.15, 32.15], [5.26, 6.95, 31.27], [1.15, 9.4, 31.81], [3.58, 8.78, 29.45], [5.8, 8.0, 29.62], [4.9, 9.04, 29.57], [5.35, 0.81, 29.51]], "largest_force_eV_per_A": 0.132}, "notes_on_the_results": {"warnings": ["Alone, the slab of FeBO₃ has states deep in its gap, as a face that isn't fully reconstructed does. Its bare levels, the dipole and the work may therefore be far from a real surface's, and so may the line-up where the crystals hardly bond.", "The joined cell has next to no gap in r²SCAN, so the offsets depend on how the states there are filled.", "The joined cell has rearranged, moving an atom of O in FeBO₃ by 2.0 Å, and another search could end elsewhere."]}, "run_times": ["structure search with the learned potential PET-MAD and D3 (214 atoms): 1,010 s on 16 vCPUs (AMD EPYC).", "r²SCAN+rVV10 potentials and edges of a bulk crystal in our DFT code, 2 runs (10 to 12 atoms): 6 to 12 s each on 16 vCPUs (AMD EPYC).", "HSE06 band edges of a bulk crystal in our DFT code, 2 runs (10 to 12 atoms): 10 to 19 s each on 16 vCPUs (AMD EPYC).", "r²SCAN+rVV10 relaxation of a slab in our DFT code, 4 runs (160 to 214 atoms): 400 to 3,692 s each on 16 vCPUs (AMD EPYC).", "r²SCAN+rVV10 single point of a slab in our DFT code (214 atoms): 738 s on 60 vCPUs (Intel Xeon).", "r²SCAN+rVV10 relaxation of a slab in our DFT code (54 atoms): 130 s on 16 vCPUs (AMD EPYC).", "r²SCAN+rVV10 single point of a slab in our DFT code (54 atoms): 220 s on 16 vCPUs (Intel Xeon).", "r²SCAN+rVV10 single point of a slab in our DFT code (160 atoms): 325 s on 16 vCPUs (AMD EPYC)."]}